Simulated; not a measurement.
{"material": "P-6m2 WN(10-10) on I4/mcm Ba₃TiS₅(001)", "family": "metals on semiconductors and insulators", "design": {"substrate": "Ba3TiS5", "film": "WN", "fit": 1}, "method": "One abrupt interface between two stoichiometric slabs in vacuum, at 0 K, with the film strained to the substrate. Indices are on the axes of each space group's standard setting. Each crystal was relaxed beforehand in r²SCAN+rVV10 in VASP. The learned potential PET-MAD ranked its faces and endings, and with D3 chose the arrangement, and but for magnetic metals and some other magnets set the film's thinning and inner displacements and each slab's far face, which DFT holds as they are. r²SCAN+rVV10 in our DFT code (PAW, 480 eV, dipole correction) relaxed up to 6 Å on each side of the interface, and the same atoms of each slab alone, for up to three pairs of endings. The values are those of the pair with the highest work of separation less the cost of its two cuts, which is the potential's less what the bare slabs gain in DFT. Band edges are those of the unstrained bulk crystals in HSE06, plus any spin–orbit shift from r²SCAN in VASP, lined up by the atoms' potentials in each slab's middle, and followed to the interface along any field there.", "check_against_measurements": {"summary": "The barriers were compared with published measurements on 249 pairs, whatever face was measured and with a pair's two barriers related by its measured gap, and were 0.45 eV off for electrons and 0.53 for holes (root mean square), with the largest misses on wide gaps. Their differences between two substrates under one metal beat predicting none, though for electrons only narrowly without the gaps of over 5 eV, but those between two metals on one substrate didn't: they were 0.44 eV off against 0.38, though 70% of those measured at 0.2 eV or more had the right sign. The works were compared with those of 62 pairs, mostly from liquid drops on ceramics or glass and then raised by 28% (the median by which the solid metals' calculated surface energies exceed their liquids' measured surface tensions), and were 0.76 J/m² too high on average, most of all on nitrides, SiC and diamond, and their differences were worse than predicting none (1.04 against 0.54 J/m²). The dipole is unchecked. Where two metals' barriers were calculated to differ by 0.65 eV or more, the measured difference was typically a third of that, so a ranking of metals is the calculation's, and may not hold in real contacts. The 25 electron barriers that were calculated at 0.6 eV or less, with 1.5 eV or more for holes, were 0.5 eV too low on average. About a fifth of the library was added after this comparison: most of its magnets, ordered alloys and semimetals, every crystal of over 24 atoms, and those with Pr, Nd or a noble gas. Eleven electron barriers with those metals, seven of them Cr's, were then 0.77 eV off, or 0.43 without Cr on BN, which was 2.2 eV too low. Three more were stopped unfinished.", "properties": {"electron barrier": {"bar": "missed, with an error in a change of substrate of 0.63 eV, against a bar of 0.40 and 1.31 for predicting no change", "least_change_taken_as_resolved": "0.65 eV"}, "hole barrier": {"bar": "missed, with an error in a change of substrate of 0.80 eV, against a bar of 0.40 and 1.71 for predicting no change", "least_change_taken_as_resolved": "0.8 eV"}}, "failed": {"a barrier's change between two metals on one substrate": "an error of 0.44 eV, against a bar of 0.40 and 0.38 for predicting no change", "work of separation": "an error in a change of 1.04 J/m², against a bar of 0.45 and 0.54 for predicting no change"}}, "known_limit": "Against measurements of liquid metals on crystals with a gap, this method's works of separation did worse than predicting no change. They are those of ideal, clean faces, and can be many times the measured ones, above all on diamond, SiC and nitrides. Our DFT code often warns that a k-mesh, which is shifted off Γ, lacks the crystal's symmetry. For 107 bulk crystals with that warning, the HSE06 gaps were within 0.1 eV of VASP's. Its effect on the slabs is untested.", "warnings": ["Nothing tests how far the two crystals would react in time, or whether this interface could be grown. Other faces, endings or oxygen contents can give very different values."], "caution": "Some of these results are doubtful; see the notes after them.", "substrate": {"formula": "Ba3TiS5", "space_group": "I4/mcm", "lattice_lengths_A": [8.427, 8.427, 13.868], "face": "(001)", "cells_in_the_ending": 1, "outer_planes_before_relaxing": "Ba₂S, S₄ at 2.1 Å (the cut goes through a plane of Ba₄S₂, and leaves it partly filled, with Ba₂S)", "on_the_relaxed_bare_face": "each element's outermost atom lies at a depth of 0.0 Å for S, 0.3 Å for Ba and 3.6 Å for Ti", "hse06_gap_eV": 2.2, "r2scan_rvv10_gap_without_spin_orbit_coupling_eV": 1.65, "spin_orbit_coupling_included": true, "bare_ionisation_energy_eV": 3.78, "bare_electron_affinity_eV": 1.57}, "film": {"formula": "WN", "space_group": "P-6m2", "lattice_lengths_A": [2.845, 2.845, 2.888], "face": "(10-10)", "cells_in_the_ending": 1, "outer_planes_before_relaxing": "N, W at 0.8 Å, N at 2.5 Å", "on_the_relaxed_bare_face": "each element's outermost atom lies at a depth of 0.0 Å for N and 0.7 Å for W", "note": "The lattice lengths are the unstrained crystal's, and the bare levels the strained film's.", "bare_work_function_eV": 5.01}, "fit": "9 cells of WN(10-10) on 1 of Ba₃TiS₅(001), with [1-210] along [100], in 71.0 Å² and 144 atoms; the film is strained by −1.3% and −2.7% in the plane and +2.1% along its normal", "values": {"electron_barrier_eV": 0.88, "hole_barrier_eV": 1.32, "work_of_separation_J_per_m2": 1.07, "shortest_distance_across_A": 2.21, "interface_dipole_eV": 2.56}, "standard_errors": {}, "definitions": {"electron_barrier_eV": "The substrate's conduction edge less the Fermi level.", "hole_barrier_eV": "The Fermi level less the substrate's valence edge.", "work_of_separation_J_per_m2": "The energy to part the interface into two relaxed slabs, with the film still strained.", "shortest_distance_across_A": "The shortest distance between an atom of the substrate and one of the film.", "interface_dipole_eV": "How far joining raises the film's levels against the substrate's, from where a common vacuum level puts them."}, "search": ["the learned potential PET-MAD, with D3's dispersion, relaxed 32 placings, and has a work of separation of 0.98 J/m² for this one", "Ba₃TiS₅ ends, before relaxing and in one cell of its face, in Ba₂S, S₄ at 2.1 Å (the cut goes through a plane of Ba₄S₂, and leaves it partly filled, with Ba₂S)", "WN ends, before relaxing and in one cell of its face, in N, W at 0.8 Å, N at 2.5 Å"], "other_endings": [], "bonding": "shortest distance across 2.21 Å (W–S, the film's atom first); contacts within 1.17 times their covalent radii and 0.7 Å of both atoms' shortest: W–S 1.4 per nm² at 2.21 Å, N–Ba 5.6 per nm² at 2.76–3.04 Å, W–Ba 1.4 per nm² at 3.48 Å", "structure": {"cell_A": [[8.427, 0.0, 0.0], [0.0, 8.427, 0.0], [0.0, 0.0, 48.0]], "symbols": "Ba Ba S S S S S Ba Ba Ti Ti S S S S Ba Ba Ba Ba S S S S S S Ba Ba Ti Ti S S S S Ba Ba Ba Ba S S S S S S Ba Ba Ti Ti S S S S Ba Ba S W N W N W N W N W N W N W N W N W N W N W N W N W N W N W N W N W N W N W N W N W N W N W N W N W N W N W N W N W N W N W N W N W N W N W N W N W N W N W N W N W N W N W N W N W N", "substrate_atoms": 54, "positions_from_the_learned_potential_A": [[3.47, 6.87, 7.27], [1.35, 3.05, 7.38], [3.98, 4.1, 6.99], [1.26, 5.57, 9.17], [2.66, 0.92, 9.13], [7.3, 2.8, 9.32], [5.56, 7.11, 9.38], [4.33, 4.19, 10.58], [8.39, 0.0, 10.87], [4.16, 8.4, 10.56], [0.04, 4.24, 10.56], [2.99, 7.15, 12.0], [1.36, 3.02, 11.92], [5.36, 1.31, 11.92], [7.19, 5.41, 11.99], [7.07, 2.85, 14.06], [1.36, 5.57, 14.06], [5.57, 7.07, 14.06], [2.85, 1.36, 14.06], [0.0, 0.0, 14.06], [4.21, 4.21, 14.06], [5.47, 1.26, 16.16], [7.17, 5.47, 16.16], [2.96, 7.17, 16.16], [1.26, 2.96, 16.16], [0.0, 0.0, 17.52], [4.21, 4.21, 17.52], [0.0, 4.21, 17.52], [4.21, 0.0, 17.52], [7.17, 2.96, 18.88], [5.47, 7.17, 18.88], [1.26, 5.47, 18.88], [2.96, 1.26, 18.88], [2.85, 7.07, 20.99], [5.57, 1.36, 20.99], [1.36, 2.85, 20.99], [7.07, 5.57, 20.99], [4.21, 4.21, 20.99], [0.0, 0.0, 20.99], [1.31, 5.44, 23.1], [2.97, 1.26, 23.06], [7.23, 2.99, 23.08], [5.37, 7.13, 23.12], [4.28, 4.17, 24.2], [8.38, 0.01, 24.21], [4.16, 0.02, 24.51], [0.05, 4.23, 24.51], [2.68, 7.47, 25.96], [1.37, 3.0, 25.9], [5.52, 1.35, 25.67], [7.26, 5.63, 25.74], [1.12, 5.48, 27.79], [3.34, 1.47, 27.8], [4.3, 4.6, 27.71], [4.3, 4.67, 41.01], [2.9, 6.07, 40.26], [2.9, 4.67, 38.6], [1.5, 6.07, 37.73], [4.31, 4.67, 36.08], [2.9, 6.07, 35.23], [2.9, 4.67, 33.58], [1.51, 6.06, 32.75], [4.35, 4.67, 29.88], [2.86, 6.08, 30.27], [4.3, 7.48, 41.01], [2.9, 0.46, 40.26], [2.9, 7.48, 38.6], [1.5, 0.46, 37.73], [4.31, 7.48, 36.08], [2.9, 0.45, 35.23], [2.91, 7.47, 33.57], [1.5, 0.45, 32.75], [4.32, 7.44, 31.12], [2.91, 0.45, 30.36], [4.3, 1.86, 41.01], [2.9, 3.26, 40.26], [2.9, 1.86, 38.6], [1.5, 3.27, 37.73], [4.31, 1.86, 36.08], [2.9, 3.26, 35.23], [2.9, 1.86, 33.58], [1.51, 3.27, 32.75], [4.32, 1.89, 31.17], [2.88, 3.22, 30.29], [1.49, 4.67, 41.01], [0.09, 6.07, 40.26], [0.09, 4.67, 38.6], [7.11, 6.07, 37.73], [1.5, 4.67, 36.08], [0.09, 6.07, 35.23], [0.09, 4.67, 33.56], [7.11, 6.05, 32.73], [1.52, 4.65, 31.13], [0.11, 6.07, 30.34], [1.49, 7.48, 41.01], [0.09, 0.46, 40.26], [0.09, 7.48, 38.6], [7.11, 0.46, 37.73], [1.5, 7.48, 36.08], [0.09, 0.45, 35.23], [0.09, 7.47, 33.56], [7.11, 0.45, 32.73], [1.5, 7.47, 31.08], [0.1, 0.44, 30.35], [1.49, 1.86, 41.01], [0.09, 3.26, 40.26], [0.09, 1.86, 38.6], [7.11, 3.27, 37.73], [1.5, 1.86, 36.08], [0.09, 3.26, 35.23], [0.09, 1.86, 33.56], [7.11, 3.28, 32.74], [1.49, 1.86, 31.08], [0.11, 3.27, 30.33], [7.11, 4.67, 41.01], [5.71, 6.07, 40.26], [5.71, 4.67, 38.6], [4.31, 6.07, 37.73], [7.11, 4.67, 36.08], [5.71, 6.07, 35.23], [5.72, 4.67, 33.57], [4.31, 6.11, 32.78], [7.13, 4.66, 31.1], [5.75, 6.08, 30.28], [7.11, 7.48, 41.01], [5.71, 0.46, 40.26], [5.71, 7.48, 38.6], [4.31, 0.46, 37.73], [7.11, 7.48, 36.08], [5.71, 0.45, 35.23], [5.71, 7.47, 33.56], [4.3, 0.45, 32.78], [7.1, 7.48, 31.06], [5.69, 0.46, 30.35], [7.11, 1.86, 41.01], [5.71, 3.26, 40.26], [5.71, 1.86, 38.6], [4.31, 3.27, 37.73], [7.11, 1.86, 36.08], [5.71, 3.26, 35.23], [5.71, 1.86, 33.57], [4.31, 3.22, 32.8], [7.12, 1.86, 31.06], [5.74, 3.25, 30.32]], "relaxed_positions_A": [[3.47, 6.87, 7.27], [1.35, 3.05, 7.38], [3.98, 4.1, 6.99], [1.26, 5.57, 9.17], [2.66, 0.92, 9.13], [7.3, 2.8, 9.32], [5.56, 7.11, 9.38], [4.33, 4.19, 10.58], [8.39, 0.0, 10.87], [4.16, 8.4, 10.56], [0.04, 4.24, 10.56], [2.99, 7.15, 12.0], [1.36, 3.02, 11.92], [5.36, 1.31, 11.92], [7.19, 5.41, 11.99], [7.07, 2.85, 14.06], [1.36, 5.57, 14.06], [5.57, 7.07, 14.06], [2.85, 1.36, 14.06], [0.0, 0.0, 14.06], [4.21, 4.21, 14.06], [5.47, 1.26, 16.16], [7.17, 5.47, 16.16], [2.96, 7.17, 16.16], [1.26, 2.96, 16.16], [0.0, 0.0, 17.52], [4.21, 4.21, 17.52], [0.0, 4.21, 17.52], [4.21, 0.0, 17.52], [7.17, 2.96, 18.88], [5.47, 7.17, 18.88], [1.26, 5.47, 18.88], [2.96, 1.26, 18.88], [2.85, 7.07, 20.99], [5.57, 1.36, 20.99], [1.36, 2.85, 20.99], [7.07, 5.57, 20.99], [4.21, 4.21, 20.99], [0.0, 0.0, 20.99], [1.33, 5.45, 23.09], [2.98, 1.26, 23.05], [7.24, 3.01, 23.07], [5.36, 7.13, 23.11], [4.29, 4.17, 24.23], [8.39, 0.01, 24.21], [4.16, 0.02, 24.51], [0.06, 4.23, 24.51], [2.66, 7.51, 25.94], [1.41, 3.01, 25.88], [5.54, 1.35, 25.64], [7.29, 5.65, 25.72], [1.17, 5.5, 27.81], [3.39, 1.5, 27.84], [4.32, 4.62, 27.72], [4.29, 4.65, 41.04], [2.89, 6.05, 40.3], [2.89, 4.65, 38.63], [1.48, 6.06, 37.76], [4.29, 4.65, 36.11], [2.89, 6.05, 35.26], [2.9, 4.65, 33.61], [1.49, 6.06, 32.78], [4.34, 4.67, 29.92], [2.84, 6.05, 30.29], [4.29, 7.46, 41.04], [2.89, 0.44, 40.3], [2.89, 7.46, 38.63], [1.48, 0.44, 37.76], [4.29, 7.46, 36.11], [2.89, 0.43, 35.26], [2.89, 7.46, 33.61], [1.47, 0.45, 32.79], [4.29, 7.43, 31.13], [2.89, 0.44, 30.34], [4.29, 1.84, 41.04], [2.89, 3.25, 40.3], [2.89, 1.84, 38.63], [1.48, 3.25, 37.76], [4.29, 1.84, 36.11], [2.89, 3.24, 35.26], [2.89, 1.84, 33.63], [1.49, 3.23, 32.79], [4.3, 1.86, 31.18], [2.87, 3.21, 30.3], [1.48, 4.65, 41.04], [0.08, 6.05, 40.3], [0.08, 4.65, 38.63], [7.1, 6.06, 37.76], [1.48, 4.65, 36.11], [0.08, 6.05, 35.26], [0.08, 4.65, 33.61], [7.1, 6.05, 32.76], [1.47, 4.64, 31.17], [0.09, 6.05, 30.32], [1.48, 7.46, 41.04], [0.08, 0.44, 40.3], [0.08, 7.46, 38.63], [7.1, 0.44, 37.76], [1.48, 7.46, 36.11], [0.08, 0.43, 35.26], [0.08, 7.45, 33.58], [7.1, 0.44, 32.78], [1.49, 7.45, 31.08], [0.08, 0.43, 30.36], [1.48, 1.84, 41.04], [0.08, 3.25, 40.3], [0.08, 1.84, 38.63], [7.1, 3.25, 37.76], [1.48, 1.84, 36.11], [0.08, 3.24, 35.26], [0.07, 1.85, 33.6], [7.09, 3.25, 32.77], [1.48, 1.84, 31.08], [0.08, 3.25, 30.32], [7.1, 4.65, 41.04], [5.7, 6.05, 40.3], [5.7, 4.65, 38.63], [4.29, 6.06, 37.76], [7.1, 4.65, 36.11], [5.7, 6.05, 35.26], [5.68, 4.65, 33.6], [4.29, 6.1, 32.81], [7.12, 4.64, 31.13], [5.72, 6.07, 30.32], [7.1, 7.46, 41.04], [5.7, 0.44, 40.3], [5.7, 7.46, 38.63], [4.29, 0.44, 37.76], [7.1, 7.46, 36.11], [5.7, 0.43, 35.26], [5.69, 7.45, 33.61], [4.29, 0.43, 32.82], [7.09, 7.45, 31.07], [5.67, 0.44, 30.34], [7.1, 1.84, 41.04], [5.7, 3.25, 40.3], [5.7, 1.84, 38.63], [4.29, 3.25, 37.76], [7.1, 1.84, 36.11], [5.7, 3.24, 35.26], [5.69, 1.84, 33.62], [4.29, 3.21, 32.83], [7.09, 1.84, 31.06], [5.7, 3.22, 30.34]], "largest_force_eV_per_A": 0.06}, "notes_on_the_results": {"warnings": ["Ba₃TiS₅'s bare levels, and so the dipole, are those of its partly filled plane, and may be far from a real surface's. So may the line-up, where the crystals hardly bond."]}, "run_times": ["structure search with the learned potential PET-MAD and D3 (144 atoms): 257 s on 16 vCPUs (AMD EPYC).", "r²SCAN+rVV10 potentials and edges of a bulk crystal in our DFT code (18 atoms): 9 s on 16 vCPUs (AMD EPYC).", "HSE06 band edges of a bulk crystal in our DFT code (18 atoms): 25 s on 16 vCPUs (Intel Xeon).", "r²SCAN+rVV10 relaxation of a slab in our DFT code, 3 runs (54 to 144 atoms): 47 to 437 s each on 16 vCPUs (AMD EPYC, Intel Xeon).", "r²SCAN+rVV10 single point of a slab in our DFT code, 3 runs (54 to 144 atoms): 52 to 286 s each on 16 vCPUs (AMD EPYC, Intel Xeon)."]}